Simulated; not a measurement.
{"formula": "YAuOSe", "space_group": "P4/nmm", "property": "elastic stiffness", "method": {"name": "r²SCAN, from the stresses under small strains with the atoms relaxed, at 0 K", "program": "dft", "known_error": "In our tests of r²SCAN on semiconductors and insulators without moments, the bulk modulus was typically 6% from the measured one (167 crystals), and the shear modulus 4%, mostly too high (57)."}, "notes": ["The values leave out spin–orbit coupling."], "caution": "Some of these results are doubtful; see the notes after them.", "structure": {"origin_choice": 2, "cell": {"a": 3.916, "c": 9.56}, "sites": [["Y", "2c", 0.25, 0.25, 0.3843], ["Au", "2a", 0.75, 0.25, 0], ["O", "2b", 0.75, 0.25, 0.5], ["Se", "2c", 0.25, 0.25, 0.7837]], "relaxed_in": "r²SCAN", "starting_structure": "a guess, made by putting other elements into a known structure and scaling its cell"}, "values": {"bulk_modulus_GPa": null, "shear_modulus_GPa": null, "young_modulus_GPa": null, "poisson_ratio": null, "elastically_stable": null, "elastic_constants_GPa": null, "density_g_per_cm3": 8.63}, "ground_state": {"method": "r²SCAN", "program": "dft", "energy_above_hull_meV_per_atom": 162, "magnetic_order": "none"}, "notes_on_the_results": {"notes": ["A strain of about 1% moves atoms by up to 0.38 Å, and that cell ends about 10 meV per atom below the relaxed crystal. So the crystal is unstable, or only a small barrier keeps it from a lower structure, and there are no reliable elastic constants. Atoms of the site Au move furthest, one of them roughly along c, under the strain ε₂ = −1%, ε₅ = +1.5% (x along a and y in the plane of a and b).", "A linear fit to the stresses all the same gives, in GPa, C₁₁ = 207, C₁₂ = 23.2, C₁₃ = 58.5, C₃₃ = 108, C₄₄ = 19.5, C₆₆ = 67.6 (atoms relaxed under strains of about 1%, x along a and y in the plane of a and b). Hill's mean of those gives a bulk modulus of 87.0 GPa and a shear modulus of 39.2 GPa. These numbers may be far off, and don't count as results.", "That fit includes the lower structure's stress, so its numbers aren't this crystal's.", "The remaining notes are on the crystal's structure and ground state.", "In our tests on compounds of Rh, Ir, Pd, Pt or Au with oxygen or a halogen, so narrow a gap in r²SCAN was typically 45 to 65% narrower than HSE06's, which may itself be too wide."]}, "run_times": {"this_property": ["r²SCAN relaxation in a fixed cell for the elastic constants, 4 runs (8 atoms, 384 k-points): from 7 s to 18 s (both of those: 3 steps) on 16 vCPUs, summing to 58 s."]}}